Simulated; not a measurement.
{"title": "Diffusion of Ir through TiSi₂, as an interstitial", "series": ["Guests in TiSi₂, between the sites", "Ir in silicides, between the sites"], "method": "Plane-wave PAW DFT in our DFT code, in a neutral periodic cell of the ideal crystal, of fixed size, at 0 K, with no zero-point energy or spin–orbit coupling. The learned potential PET-OMat-S 1.0 proposed starting structures, and gives none of the values. r²SCAN relaxed them with quicker settings: a 2×2×2 k-mesh, a smearing of 0.2 eV, coarser grids, larger cores for a host's late metals, and plane waves that fade out around 390 eV. r²SCAN's energies are single points at those structures, on a 6×6×5 mesh (interpolated from a coarser one) with that cutoff at 570 eV and a search for lower electronic and magnetic states, and are extrapolated from a smearing of 0.1 eV to none. PBEsol, RPBE and optB86b-vdW gave single points on the coarse mesh, with spin only where r²SCAN has moments and with those structures stretched to each one's own lattice, and take r²SCAN's correction for the mesh.", "search": "The potential found 7 forms and tried 56 paths between them. r²SCAN then made 14 relaxations, screened the saddles that could matter by single points, and made 7 climbing-image elastic bands, from bent starts. No saddle's vibrations were calculated. The search lets the guest push out a host atom that stays near, but adds no other defect to the ideal crystal. This is diffusion through the perfect lattice, while in a real film grain boundaries are often much faster.", "definitions": "The migration barrier is the highest saddle of the lowest path found on which the guest can travel without end, over the defect's lowest form. The highest saddle over the guest's own element is the solution energy plus the barrier. The guest comes from face-centred cubic Ir. A relaxation volume is by how much the defect would swell the crystal at a fixed shape (which the bulk modulus also assumes), and directions are on the conventional cell's three axes.", "known_errors": "Interstitials' barriers in compounds haven't been checked against measurements. In tests, a final mesh 1.6 times as dense moved 9 barriers by 0.01 eV on average (0.4% of their size, and 0.03 eV at most), and 21 vacancies' formation energies by 0.03 eV on average (1.4% of their size, and 0.13 eV at most). Cells of twice the size moved 14 barriers by 0.09 eV on average (3.0% of their size, and 0.39 eV at most), and 12 vacancies' formation energies by 0.07 eV on average (2.3% of their size, and 0.29 eV at most). VASP in our DFT code's place moved 7 barriers by 0.01 eV on average (0.3% of their size, and 0.02 eV at most), and 4 vacancies' formation energies by 0.01 eV on average (0.3% of their size, and 0.02 eV at most). The search can miss a lower path or form. Of 53 routes that a test searched again, twice as hard and with other potentials, 4 ended with a saddle or a resting form over 0.1 eV lower, and 2 with one that much higher, by up to 23% of the barrier. ", "host": {"name": "TiSi₂", "structure": "the C54 phase", "space_group": "Fddd (70)", "r²SCAN lattice constants, Å": [4.779, 8.227, 8.523], "r²SCAN bulk modulus, GPa": 151, "supercell": "96 sites, at least 11.85 Å from their images", "formation energy, eV per atom": {"r²SCAN": -0.53, "PBEsol": -0.67, "RPBE": -0.52, "optB86b-vdW": -0.55}, "r²SCAN mean Bader charges, e": {"Ti": 1.25, "Si": -0.62}, "r²SCAN chemical potentials, in eV from the pure elements'": {"Ti-rich": {"Ti": 0.0, "Si": -0.79}, "Si-rich": {"Ti": -1.59, "Si": 0.0}}}, "values": {"migration barrier, eV": {"r²SCAN": 1.23, "PBEsol": 1.09, "RPBE": 1.18, "optB86b-vdW": 1.14}, "solution energy, eV": {"r²SCAN": 1.48, "PBEsol": 2.0, "RPBE": 1.56, "optB86b-vdW": 1.69}, "highest saddle over the guest's own element, eV": {"r²SCAN": 2.71, "PBEsol": 3.09, "RPBE": 2.75, "optB86b-vdW": 2.84}, "directions": "That barrier is for travel in all three dimensions.", "agreement": "r²SCAN, PBEsol, RPBE and optB86b-vdW put the migration barrier from 1.09 to 1.23 eV, a spread of 11% of r²SCAN's value."}, "rates": {"about": "Each is log₁₀ of a rate in s⁻¹, as ν exp(−E/kT) with that functional's energy. ν is 2.2 THz, the frequency in a sine-shaped well of the limiting hop's r²SCAN height, length and mass. That leaves out the entropy and the number of equivalent hops, which can add two or more decades, and an error of 0.1 eV is 0.75 decades at 400 °C.", "one interstitial's passages over the highest saddle": {"100 °C": {"r²SCAN": -4.3, "PBEsol": -2.4, "RPBE": -3.7, "optB86b-vdW": -3.1}, "400 °C": {"r²SCAN": 3.1, "PBEsol": 4.2, "RPBE": 3.5, "optB86b-vdW": 3.8}, "800 °C": {"r²SCAN": 6.6, "PBEsol": 7.2, "RPBE": 6.8, "optB86b-vdW": 7.0}}}, "the lowest form, in r²SCAN": {"form": "The guest lies off the sites, 1.55 Å from the nearest. Empty or shared sites: Si (1.5 Å from the guest), Si (1.6 Å from the guest). An atom of Si lies off the sites, 2.22 Å from the guest. An atom of Si lies off the sites, 2.22 Å from the guest.", "guest's nearest atoms' distances, Å": {"Si": [2.22, 2.22, 2.28, 2.28], "Ti": [2.62, 2.62, 2.79, 2.79, 2.85]}, "guest's Bader charge, e": -3.13, "guest's Bader volume, Å³": 24.0, "guest's moment, μB": 0.0, "relaxation volume, Å³": 27.4, "atoms around the guest (x y z from it, Å)": "Si -1.87 -0.44 1.12; Si 1.87 0.44 1.12; Si -0.11 1.59 -1.63; Si 0.11 -1.59 -1.63; Ti 1.26 -2.19 0.69; Ti -1.26 2.19 0.69; Ti 2.39 0.01 -1.45; Ti -2.39 -0.01 -1.45; Ti 0.00 0.00 2.85"}, "the highest saddle, in r²SCAN": {"on a hop in which": "the guest moves 2.5 Å", "guest's nearest atoms' distances, Å": {"Si": [2.32, 2.33, 2.56, 2.59, 2.76, 2.89], "Ti": [2.52, 2.53]}, "guest's Bader charge, e": -1.76, "guest's Bader volume, Å³": 21.4, "guest's moment, μB": 0.0, "relaxation volume, Å³": 21.6, "atoms around the guest (x y z from it, Å)": "Si 1.52 -0.65 1.63; Si -1.32 0.93 -1.68; Ti -1.86 1.30 1.10; Ti 2.01 -1.01 -1.16; Si -0.49 -2.22 -1.17; Si -1.71 -1.65 1.04; Si 0.66 2.45 1.07; Si 1.87 1.91 -1.09; Ti 0.69 -2.94 0.99; Ti -2.92 -0.89 -1.10; Ti -0.50 -0.85 3.15; Ti -0.51 3.22 -1.06; Ti 0.67 1.13 -3.21; Ti 3.10 1.18 1.03"}, "path": {"about": "Energies here are r²SCAN's with the quicker settings, over form A, which is the lowest with the final ones. These hops can be repeated without end, and each round advances the guest by 2.38 Å along [1 1 0] on average.", "forms": {"A": {"energy, eV": 0.0, "form": "The guest lies off the sites, 1.55 Å from the nearest. Empty or shared sites: Si (1.5 Å from the guest), Si (1.6 Å from the guest). An atom of Si lies off the sites, 2.22 Å from the guest. An atom of Si lies off the sites, 2.22 Å from the guest."}}, "hops": [{"from": "A", "to": "A", "in which": "the guest moves 2.5 Å", "top, eV": 1.2}]}, "run_times": ["r²SCAN relaxation of the perfect supercell, in our DFT code (96 atoms): 31 s on 16 vCPUs (AMD EPYC).", "r²SCAN single points at the full cutoff, on the fine mesh with a search for lower electronic states, and on the coarse mesh, in our DFT code, 5 runs (96 to 97 atoms): 633 to 3,477 s each on 16 vCPUs (AMD EPYC, Intel Xeon).", "single points in PBEsol, RPBE, optB86b-vdW, in our DFT code, 2 runs (96 to 97 atoms): 166 to 308 s each on 8 vCPUs (AMD EPYC, Intel Xeon).", "relaxations of a reference crystal or molecule in each functional, in our DFT code, 8 runs (1 to 8 atoms): 8 to 185 s each on 8 vCPUs (AMD EPYC, Intel Xeon).", "a search for forms and paths with the learned potential PET-OMat-S 1.0, which only proposes structures (97 atoms): 858 s on 8 vCPUs (AMD EPYC).", "a stretch of the search for the lowest path, which is many r²SCAN relaxations and elastic bands, in our DFT code (97 atoms): 2,763 s on 16 vCPUs (AMD EPYC)."]}